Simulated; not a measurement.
{"formula": "AcSI", "space_group": "R-3m", "property": "Bader charges", "method": {"name": "r²SCAN+rVV10, with Bader's analysis of the density", "program": "our DFT code", "known_error": "In our tests on over 100 crystals, our DFT code's and VASP's mean charges of an element differed by 0.01 e in the median, and by about 0.3 e at most, in perchlorates, where our DFT code's match a calculation with all the electrons."}, "notes": ["A Bader charge is not an oxidation state: in a salt it's usually smaller, and in an alloy it also counts how the atoms share the space.", "Our own script averages the atoms' charges, and gives any maximum of the density on a bond between two like atoms of a non-metal or metalloid to those atoms.", "The values leave out spin–orbit coupling.", "The remaining notes are on the crystal's structure and ground state.", "The gap in r²SCAN+rVV10 is typically 20 to 30% too narrow, by our tests."], "values": {"mean_charges_e": {"Ac": 2.08, "S": -1.37, "I": -0.72}, "mean_basin_volumes_Å3": {"Ac": 25.9, "S": 32.7, "I": 54.6}}, "structure": {"cell": {"a": 4.888, "c": 33.155}, "sites": [["Ac", "6c", 0, 0, 0.1098], ["S", "6c", 0, 0, 0.1995], ["I", "6c", 0, 0, 0.3821]], "relaxed_in": "r²SCAN+rVV10", "starting_structure": "a guess, made by putting other elements into another crystal's structure, and relaxing or resizing it with learned potentials"}, "ground_state": {"method": "r²SCAN+rVV10", "program": "our DFT code", "energy_above_hull_meV_per_atom": 20, "magnetic_order": "none"}, "notes_on_the_results": {"notes": ["The remaining notes are on the crystal's structure and ground state.", "The crystal lies 20 meV per atom above another structure of this formula, one built by analogy with a form of LaSI, in space group Pbca."]}, "run_times": {"this_property": ["Our DFT code, r²SCAN+rVV10 single point with Bader charges (6 atoms, 242 k-points): 34 s on 4 vCPUs (Intel Xeon)."]}}